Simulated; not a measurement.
{"material": "Pnma GeS(100) on Pm-3m RbCaF₃(100)", "family": "junctions of semiconductors and insulators", "design": {"substrate": "RbCaF3", "film": "GeS", "fit": 1}, "method": "One abrupt interface between two stoichiometric slabs in vacuum, at 0 K, with the film strained to the substrate. Each crystal was relaxed beforehand in r²SCAN+rVV10 in VASP. The learned potential PET-MAD ranked its faces and endings, and with D3 chose the arrangement, and but for a ferromagnet set the film's thinning and inner displacements and each slab's far face, which DFT holds as they are. r²SCAN+rVV10 in our DFT code (PAW, 480 eV, dipole correction) relaxed up to 6 Å on each side of the interface, and the same atoms of each slab alone, for up to three pairs of endings. The values are those of the pair with the highest work of separation less what its two cuts cost in the potential. Band edges are those of the unstrained bulk crystals in HSE06, plus any spin–orbit shift from r²SCAN in VASP, lined up by the atoms' potentials in each slab's middle, and followed to the interface along any field there.", "check_against_measurements": {"summary": "The valence offsets were compared with published measurements on 103 pairs, whatever face was measured, and the conduction offsets on 40, many of them derived from measured gaps. They were 0.91 and 0.93 eV off (root mean square). Half of the valence offsets were within 0.38 eV, but 19 missed by over 1 eV, and the worst by 3.9 eV. Sorted afterwards, those with a face that is said to be made neutral by a partly filled plane, or with a warning of a field, did no better than predicting no change, and those with a gap of over 6 eV were about 1.2 eV off. The work and the dipole are unchecked. About a fifth of the library was added after this comparison: most of its magnets, ordered alloys and semimetals, every crystal of over 24 atoms, and those with Pr, Nd or a noble gas.", "properties": {"valence offset": {"bar": "missed, with a mean error in a change of 0.92 eV, against a bar of 0.35 and 1.76 for predicting no change", "least_change_taken_as_resolved": "0.95 eV"}, "conduction offset": {"bar": "missed, with a mean error in a change of 0.70 eV, against a bar of 0.35 and 1.42 for predicting no change", "least_change_taken_as_resolved": "0.95 eV"}}}, "known_limit": "Where a line on other endings gives only their values, their warnings weren't printed. Such an ending may have a field, charge in its bands, next to no gap or rearranged atoms, as about half of those in a test of junctions did.", "warnings": ["Nothing tests whether the two crystals would react, or whether this interface could be grown. Other faces, endings or oxygen contents can give very different values."], "substrate": {"formula": "RbCaF3", "space_group": "Pm-3m", "lattice_lengths_A": [4.438, 4.438, 4.438], "face": "(100)", "cells_in_the_ending": 1, "outer_planes_before_relaxing": "CaF₂, RbF at 2.2 Å", "hse06_gap_eV": 8.72, "spin_orbit_coupling_included": true, "bare_ionisation_energy_eV": 8.13, "bare_electron_affinity_eV": -0.58}, "film": {"formula": "GeS", "space_group": "Pnma", "lattice_lengths_A": [10.519, 3.602, 4.409], "face": "(100)", "cells_in_the_ending": 1, "outer_planes_before_relaxing": "GeS, GeS at 2.5 Å", "hse06_gap_eV": 1.69, "spin_orbit_coupling_included": true, "bare_ionisation_energy_eV": 5.15, "bare_electron_affinity_eV": 3.46}, "fit": "5 cells of GeS(100) on 4 of RbCaF₃(100), with [001] along [010], in 78.8 Å² and 200 atoms; the film is strained by +0.6% and −1.4% in the plane and +0.4% along its normal", "values": {"valence_offset_eV": 3.46, "conduction_offset_eV": -3.57, "work_of_separation_J_per_m2": 0.4, "shortest_distance_across_A": 2.82, "interface_dipole_eV": 0.48, "alignment": "straddling (type I), with the lower conduction edge in GeS and the higher valence edge in GeS"}, "standard_errors": {}, "definitions": {"valence_offset_eV": "The film's valence edge less the substrate's.", "conduction_offset_eV": "The film's conduction edge less the substrate's.", "work_of_separation_J_per_m2": "The energy to part the interface into two relaxed slabs, with the film still strained.", "shortest_distance_across_A": "The shortest distance between an atom of the substrate and one of the film.", "interface_dipole_eV": "How far joining raises the film's levels against the substrate's, from where a common vacuum level puts them."}, "search": ["the learned potential PET-MAD, with D3's dispersion, relaxed 32 placings of 2 pairs of endings, and has a work of separation of 0.44 J/m² for this one", "RbCaF₃ ends, before relaxing and in one cell of its face, in CaF₂, RbF at 2.2 Å", "GeS ends, before relaxing and in one cell of its face, in GeS, GeS at 2.5 Å"], "other_endings": ["in the same DFT with RbCaF₃ ending in RbF, CaF₂ at 2.2 Å, which ranks 0.05 J/m² behind: valence offset +4.33 eV, conduction offset −2.70 eV, dipole +0.97 eV and work of separation 0.35 J/m²"], "bonding": "shortest distance across 2.82 Å (Ge–F, the film's atom first); contacts within 1.17 times their covalent radii and 0.7 Å of both atoms' shortest: S–Ca 3.8 per nm² at 3.10–3.27 Å, Ge–Ca 3.8 per nm² at 3.30–3.43 Å", "structure": {"cell_A": [[4.438, 0.0, 0.0], [0.0, 17.751, 0.0], [0.0, 0.0, 60.48]], "symbols": "Rb F Ca F F Rb F Ca F F Rb F Ca F F Rb F Ca F F Rb F Ca F F Rb F Ca F F Rb F Ca F F Rb F Ca F F Rb F Ca F F Rb F Ca F F Rb F Ca F F Rb F Ca F F Rb F Ca F F Rb F Ca F F Rb F Ca F F Rb F Ca F F Rb F Ca F F Rb F Ca F F Rb F Ca F F Rb F Ca F F Ge S S Ge Ge S S Ge Ge S S Ge Ge S S Ge Ge S S Ge Ge S S Ge Ge S S Ge Ge S S Ge Ge S S Ge Ge S S Ge Ge S S Ge Ge S S Ge Ge S S Ge Ge S S Ge Ge S S Ge Ge S S Ge Ge S S Ge Ge S S Ge Ge S S Ge Ge S S Ge Ge S S Ge Ge S S Ge Ge S S Ge Ge S S Ge Ge S S Ge", "substrate_atoms": 100, "positions_from_the_learned_potential_A": [[4.44, 17.75, 7.14], [2.22, 2.22, 6.92], [2.21, 2.22, 9.13], [4.43, 2.21, 9.16], [2.21, 17.75, 9.16], [4.43, 17.75, 11.39], [2.22, 2.22, 11.36], [2.22, 2.22, 13.57], [0.0, 2.22, 13.57], [2.22, 0.0, 13.57], [0.0, 0.0, 15.79], [2.22, 2.22, 15.79], [2.22, 2.22, 18.01], [0.0, 2.22, 18.01], [2.22, 0.0, 18.01], [0.0, 0.0, 20.23], [2.22, 2.22, 20.23], [2.22, 2.22, 22.45], [0.0, 2.22, 22.45], [2.22, 0.0, 22.45], [4.43, 0.01, 24.67], [2.22, 2.21, 24.67], [2.22, 2.22, 26.84], [0.0, 2.22, 26.86], [2.14, 0.0, 26.73], [4.44, 4.44, 7.14], [2.22, 6.66, 6.92], [2.21, 6.65, 9.13], [4.43, 6.65, 9.16], [2.21, 4.44, 9.16], [4.43, 4.43, 11.39], [2.22, 6.66, 11.36], [2.22, 6.66, 13.57], [0.0, 6.66, 13.57], [2.22, 4.44, 13.57], [0.0, 4.44, 15.79], [2.22, 6.66, 15.79], [2.22, 6.66, 18.01], [0.0, 6.66, 18.01], [2.22, 4.44, 18.01], [0.0, 4.44, 20.23], [2.22, 6.66, 20.23], [2.22, 6.66, 22.45], [0.0, 6.66, 22.45], [2.22, 4.44, 22.45], [0.01, 4.44, 24.69], [2.26, 6.66, 24.67], [2.26, 6.66, 26.84], [0.05, 6.66, 26.88], [2.25, 4.44, 26.71], [4.44, 8.87, 7.14], [2.22, 11.1, 6.92], [2.21, 11.09, 9.13], [4.43, 11.09, 9.16], [2.21, 8.88, 9.16], [4.43, 8.87, 11.39], [2.22, 11.1, 11.36], [2.22, 11.09, 13.57], [0.0, 11.09, 13.57], [2.22, 8.88, 13.57], [0.0, 8.88, 15.79], [2.22, 11.09, 15.79], [2.22, 11.09, 18.01], [0.0, 11.09, 18.01], [2.22, 8.88, 18.01], [0.0, 8.88, 20.23], [2.22, 11.09, 20.23], [2.22, 11.09, 22.45], [0.0, 11.09, 22.45], [2.22, 8.88, 22.45], [0.01, 8.88, 24.68], [2.23, 11.11, 24.67], [2.23, 11.11, 26.85], [0.01, 11.11, 26.86], [2.27, 8.89, 26.71], [4.44, 13.31, 7.14], [2.22, 15.54, 6.92], [2.21, 15.53, 9.13], [4.43, 15.53, 9.16], [2.21, 13.31, 9.16], [4.43, 13.31, 11.39], [2.22, 15.53, 11.36], [2.22, 15.53, 13.57], [0.0, 15.53, 13.57], [2.22, 13.31, 13.57], [0.0, 13.31, 15.79], [2.22, 15.53, 15.79], [2.22, 15.53, 18.01], [0.0, 15.53, 18.01], [2.22, 13.31, 18.01], [0.0, 13.31, 20.23], [2.22, 15.53, 20.23], [2.22, 15.53, 22.45], [0.0, 15.53, 22.45], [2.22, 13.31, 22.45], [4.43, 13.31, 24.67], [2.2, 15.54, 24.67], [2.18, 15.54, 26.83], [4.4, 15.54, 26.88], [2.16, 13.32, 26.71], [1.79, 15.61, 53.56], [3.4, 13.84, 53.24], [1.2, 15.61, 51.21], [4.03, 13.84, 50.91], [2.98, 15.61, 48.18], [1.38, 13.83, 47.88], [3.6, 15.62, 45.81], [0.77, 13.84, 45.52], [1.89, 15.65, 42.9], [3.5, 13.87, 42.6], [1.28, 15.64, 40.53], [4.11, 13.87, 40.23], [2.98, 15.61, 37.62], [1.38, 13.83, 37.32], [3.6, 15.62, 35.25], [0.77, 13.84, 34.95], [1.89, 15.62, 32.17], [3.48, 13.83, 31.87], [1.24, 15.61, 29.81], [4.06, 13.82, 29.5], [1.79, 1.41, 53.56], [3.4, 17.39, 53.24], [1.2, 1.41, 51.21], [4.03, 17.39, 50.91], [2.98, 1.41, 48.18], [1.38, 17.38, 47.88], [3.6, 1.41, 45.81], [0.77, 17.39, 45.52], [1.89, 1.45, 42.9], [3.5, 17.42, 42.6], [1.28, 1.44, 40.53], [4.11, 17.42, 40.23], [2.98, 1.41, 37.62], [1.38, 17.38, 37.32], [3.6, 1.41, 35.25], [0.77, 17.39, 34.95], [1.85, 1.4, 32.2], [3.48, 17.4, 31.86], [1.22, 1.47, 29.83], [4.08, 17.41, 29.48], [1.79, 4.96, 53.56], [3.4, 3.19, 53.24], [1.2, 4.96, 51.21], [4.03, 3.19, 50.91], [2.98, 4.96, 48.18], [1.38, 3.18, 47.88], [3.6, 4.96, 45.81], [0.77, 3.19, 45.52], [1.89, 5.0, 42.9], [3.5, 3.22, 42.6], [1.28, 4.99, 40.53], [4.11, 3.22, 40.23], [2.98, 4.96, 37.62], [1.38, 3.18, 37.32], [3.6, 4.96, 35.25], [0.77, 3.19, 34.95], [1.8, 4.96, 32.26], [3.44, 3.2, 31.95], [1.17, 5.0, 29.88], [4.01, 3.22, 29.58], [1.79, 8.51, 53.56], [3.4, 6.74, 53.24], [1.2, 8.51, 51.21], [4.03, 6.74, 50.91], [2.98, 8.51, 48.18], [1.38, 6.73, 47.88], [3.6, 8.51, 45.81], [0.77, 6.74, 45.52], [1.89, 8.55, 42.9], [3.5, 6.77, 42.6], [1.28, 8.54, 40.53], [4.11, 6.77, 40.23], [2.98, 8.51, 37.62], [1.38, 6.73, 37.32], [3.6, 8.51, 35.25], [0.77, 6.74, 34.95], [1.8, 8.52, 32.26], [3.41, 6.74, 32.01], [1.16, 8.49, 29.88], [3.98, 6.74, 29.65], [1.79, 12.06, 53.56], [3.4, 10.29, 53.24], [1.2, 12.06, 51.21], [4.03, 10.29, 50.91], [2.98, 12.06, 48.18], [1.38, 10.28, 47.88], [3.6, 12.06, 45.81], [0.77, 10.29, 45.52], [1.89, 12.1, 42.9], [3.5, 10.32, 42.6], [1.28, 12.09, 40.53], [4.11, 10.32, 40.23], [2.98, 12.06, 37.62], [1.38, 10.28, 37.32], [3.6, 12.06, 35.25], [0.77, 10.29, 34.95], [1.85, 12.08, 32.2], [3.44, 10.28, 31.96], [1.21, 12.01, 29.83], [4.0, 10.26, 29.6]], "relaxed_positions_A": [[4.44, 17.75, 7.14], [2.22, 2.22, 6.92], [2.21, 2.22, 9.13], [4.43, 2.21, 9.16], [2.21, 17.75, 9.16], [4.43, 17.75, 11.39], [2.22, 2.22, 11.36], [2.22, 2.22, 13.57], [0.0, 2.22, 13.57], [2.22, 0.0, 13.57], [0.0, 0.0, 15.79], [2.22, 2.22, 15.79], [2.22, 2.22, 18.01], [0.0, 2.22, 18.01], [2.22, 0.0, 18.01], [0.0, 0.0, 20.23], [2.22, 2.22, 20.23], [2.22, 2.22, 22.45], [0.0, 2.22, 22.45], [2.22, 0.0, 22.45], [4.42, 0.01, 24.67], [2.22, 2.2, 24.67], [2.21, 2.22, 26.84], [-0.01, 2.21, 26.85], [2.14, -0.0, 26.73], [4.44, 4.44, 7.14], [2.22, 6.66, 6.92], [2.21, 6.65, 9.13], [4.43, 6.65, 9.16], [2.21, 4.44, 9.16], [4.43, 4.43, 11.39], [2.22, 6.66, 11.36], [2.22, 6.66, 13.57], [0.0, 6.66, 13.57], [2.22, 4.44, 13.57], [0.0, 4.44, 15.79], [2.22, 6.66, 15.79], [2.22, 6.66, 18.01], [0.0, 6.66, 18.01], [2.22, 4.44, 18.01], [0.0, 4.44, 20.23], [2.22, 6.66, 20.23], [2.22, 6.66, 22.45], [0.0, 6.66, 22.45], [2.22, 4.44, 22.45], [0.01, 4.44, 24.68], [2.25, 6.66, 24.67], [2.26, 6.66, 26.84], [0.05, 6.66, 26.88], [2.25, 4.44, 26.7], [4.44, 8.87, 7.14], [2.22, 11.1, 6.92], [2.21, 11.09, 9.13], [4.43, 11.09, 9.16], [2.21, 8.88, 9.16], [4.43, 8.87, 11.39], [2.22, 11.1, 11.36], [2.22, 11.09, 13.57], [0.0, 11.09, 13.57], [2.22, 8.88, 13.57], [0.0, 8.88, 15.79], [2.22, 11.09, 15.79], [2.22, 11.09, 18.01], [0.0, 11.09, 18.01], [2.22, 8.88, 18.01], [0.0, 8.88, 20.23], [2.22, 11.09, 20.23], [2.22, 11.09, 22.45], [0.0, 11.09, 22.45], [2.22, 8.88, 22.45], [0.01, 8.88, 24.68], [2.22, 11.11, 24.67], [2.22, 11.1, 26.84], [0.01, 11.11, 26.85], [2.26, 8.88, 26.7], [4.44, 13.31, 7.14], [2.22, 15.54, 6.92], [2.21, 15.53, 9.13], [4.43, 15.53, 9.16], [2.21, 13.31, 9.16], [4.43, 13.31, 11.39], [2.22, 15.53, 11.36], [2.22, 15.53, 13.57], [0.0, 15.53, 13.57], [2.22, 13.31, 13.57], [0.0, 13.31, 15.79], [2.22, 15.53, 15.79], [2.22, 15.53, 18.01], [0.0, 15.53, 18.01], [2.22, 13.31, 18.01], [0.0, 13.31, 20.23], [2.22, 15.53, 20.23], [2.22, 15.53, 22.45], [0.0, 15.53, 22.45], [2.22, 13.31, 22.45], [4.42, 13.31, 24.67], [2.2, 15.54, 24.67], [2.18, 15.54, 26.83], [4.39, 15.54, 26.87], [2.16, 13.32, 26.72], [1.73, 15.62, 53.48], [3.33, 13.84, 53.17], [1.13, 15.62, 51.13], [3.96, 13.84, 50.83], [2.91, 15.61, 48.1], [1.31, 13.84, 47.81], [3.53, 15.62, 45.73], [0.7, 13.84, 45.44], [1.82, 15.65, 42.82], [3.43, 13.87, 42.52], [1.21, 15.65, 40.45], [4.04, 13.87, 40.15], [2.91, 15.61, 37.54], [1.31, 13.84, 37.24], [3.53, 15.62, 35.17], [0.7, 13.84, 34.88], [1.89, 15.62, 32.15], [3.47, 13.83, 31.85], [1.25, 15.61, 29.79], [4.08, 13.82, 29.48], [1.73, 1.41, 53.48], [3.33, 17.39, 53.17], [1.13, 1.42, 51.13], [3.96, 17.39, 50.83], [2.91, 1.41, 48.1], [1.31, 17.39, 47.81], [3.53, 1.42, 45.73], [0.7, 17.39, 45.44], [1.82, 1.45, 42.82], [3.43, 17.42, 42.52], [1.21, 1.45, 40.45], [4.04, 17.42, 40.15], [2.91, 1.41, 37.54], [1.31, 17.39, 37.24], [3.53, 1.42, 35.17], [0.7, 17.39, 34.88], [1.86, 1.4, 32.18], [3.48, 17.4, 31.84], [1.22, 1.46, 29.81], [4.09, 17.41, 29.46], [1.73, 4.96, 53.48], [3.33, 3.19, 53.17], [1.13, 4.97, 51.13], [3.96, 3.19, 50.83], [2.91, 4.96, 48.1], [1.31, 3.19, 47.81], [3.53, 4.97, 45.73], [0.7, 3.19, 45.44], [1.82, 5.0, 42.82], [3.43, 3.22, 42.52], [1.21, 5.0, 40.45], [4.04, 3.22, 40.15], [2.91, 4.96, 37.54], [1.31, 3.19, 37.24], [3.53, 4.97, 35.17], [0.7, 3.19, 34.88], [1.81, 4.96, 32.24], [3.44, 3.2, 31.94], [1.18, 5.0, 29.86], [4.02, 3.23, 29.58], [1.73, 8.52, 53.48], [3.33, 6.74, 53.17], [1.13, 8.52, 51.13], [3.96, 6.74, 50.83], [2.91, 8.51, 48.1], [1.31, 6.74, 47.81], [3.53, 8.52, 45.73], [0.7, 6.74, 45.44], [1.82, 8.55, 42.82], [3.43, 6.77, 42.52], [1.21, 8.55, 40.45], [4.04, 6.77, 40.15], [2.91, 8.51, 37.54], [1.31, 6.74, 37.24], [3.53, 8.52, 35.17], [0.7, 6.74, 34.88], [1.81, 8.52, 32.24], [3.41, 6.74, 32.0], [1.18, 8.49, 29.87], [3.99, 6.74, 29.65], [1.73, 12.07, 53.48], [3.33, 10.29, 53.17], [1.13, 12.07, 51.13], [3.96, 10.29, 50.83], [2.91, 12.06, 48.1], [1.31, 10.29, 47.81], [3.53, 12.07, 45.73], [0.7, 10.29, 45.44], [1.82, 12.1, 42.82], [3.43, 10.32, 42.52], [1.21, 12.1, 40.45], [4.04, 10.32, 40.15], [2.91, 12.06, 37.54], [1.31, 10.29, 37.24], [3.53, 12.07, 35.17], [0.7, 10.29, 34.88], [1.85, 12.08, 32.18], [3.43, 10.28, 31.96], [1.21, 12.02, 29.82], [4.01, 10.25, 29.59]], "largest_force_eV_per_A": 0.028}, "run_times": ["structure search with the learned potential PET-MAD and D3 (200 atoms): 457 s on 16 vCPUs (AMD EPYC).", "r²SCAN+rVV10 potentials and edges of a bulk crystal in our DFT code, 2 runs (5 to 8 atoms): 3 to 6 s each on 16 vCPUs (AMD EPYC, Intel Xeon).", "HSE06 band edges of a bulk crystal in our DFT code, 2 runs (5 to 8 atoms): 6 to 7 s each on 16 vCPUs (AMD EPYC, Intel Xeon).", "r²SCAN+rVV10 relaxation of a slab in our DFT code, 5 runs (100 to 200 atoms): 97 to 948 s each on 16 vCPUs (AMD EPYC, Intel Xeon).", "r²SCAN+rVV10 single point of a slab in our DFT code, 2 runs (200 atoms): 180 to 258 s each on 60 vCPUs (AMD EPYC).", "r²SCAN+rVV10 single point of a slab in our DFT code, 3 runs (100 atoms): 42 to 111 s each on 16 vCPUs (AMD EPYC)."]}